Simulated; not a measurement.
{"formula": "Ti6FeS2", "space_group": "P-62m", "property": "magnetic ground state among collinear orders", "method": {"name": "r²SCAN", "program": "dft", "known_error": "On metals of V to Ni other than oxides and halides in our tests, it told rightly whether a magnet has a net moment or is an antiferromagnet in 82 of 96, made strong magnets' net moments 14% too large on average, and gave moments to 13 of 22 that have no magnetic order. Its competing phases and elements may have used any of our builds. Put on one zero, their energies agreed within 0.13 meV per atom in nine of ten, but about one magnetic run in fifty ended in another state."}, "notes": ["The moments are spins alone, and a site's is that within a sphere whose radius is about 0.4 of its atom's shortest bond.", "A label such as Ti1 counts that element's sites, in the structure's order.", "The polarisation is averaged over about 0.1 eV.", "Moments that are too large can reverse the polarisation's sign, as they do in iron.", "In our tests r²SCAN made most magnetic metals' net moments too large, a few by over half. A weak moment can be several times too large, and even a large one may not be real."], "caution": "Some of these results are doubtful; see the notes after them.", "values": {"magnetic_order": "ferromagnetic", "kind_of_order_is_decided_in_this_method": true, "net_moment_μB_per_formula_unit": 0.3, "magnetisation_T": 0.027, "site_moments_μB": {"Ti1": 0.06, "Ti2": -0.21, "Fe": 1.01}, "spin_polarisation_at_fermi_level_percent": 13, "list_of_orders": [{"order": "parallel spins on Fe", "energy_meV_per_magnetic_atom": 0}, {"order": "spins opposed in 2/3 of the Fe–Fe pairs at 6.77 Å", "energy_meV_per_magnetic_atom": 6.9}, {"order": "no moments", "energy_meV_per_magnetic_atom": 26}]}, "structure": {"cell": {"a": 6.768, "c": 3.273}, "sites": [["Ti", "3f", 0.4178, 0, 0], ["Ti", "3g", 0.7446, 0, 0.5], ["Fe", "1a", 0, 0, 0], ["S", "2d", "1/3", "2/3", 0.5]], "relaxed_in": "r²SCAN", "starting_structure": "a guess, made by putting other elements into a known structure and scaling its cell"}, "ground_state": {"method": "r²SCAN", "program": "dft", "energy_above_hull_meV_per_atom": 83}, "notes_on_the_results": {"notes": ["By their coarse meshes of k-points, the list's energies can be several meV off.", "This is the lowest state found from 11 collinear starts. The list's distances and energies, per Fe, are from rougher runs with fewer k-points, on the structure relaxed from parallel spins. With the two compared states relaxed and with the full k-points, the best other state lies 8.9 meV per Fe higher."]}}